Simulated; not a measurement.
{"property": "local vibrational modes of a defect", "host": "β-Si₃N₄", "formula": "Si3N4", "defect": "C on a site of Si paired with C on a site of Si", "symbol": "C_Si–C_Si", "charge": "+1", "space_group_of_the_host": "P6_3/m", "series": ["Local modes of C on a site of Si paired with another defect, in β-Si₃N₄", "Local modes of C_Si–C_Si in β-Si₃N₄, by charge", "Local modes of C_Si–C_Si(+1) across hosts"], "method": "Every value is calculated by DFT, and not measured, in the plane-wave PAW program VASP 6.6.1, and is in the meta-GGA r²SCAN unless it's under another method's name. The cell has 84 sites, on the lattice of r²SCAN in our DFT code, with one mean-value k-point, a cutoff of 500 eV and the PAW files C_GW_new, N_GW_new and Si. Its charge has a uniform background, and its forces no correction for that. Each run began with a rough one in PBEsol, from neutral atoms, whose mismatch in charge can set off a BRMIX warning there. The form and spin that it starts from were the lowest at this charge in HSE06, in a search of many sites, shapes and spins in our DFT code, on an earlier build, in which this charge is stable for some Fermi levels. That leaves out states whose carrier spreads into the host's bands. Such a search misses a lower form in about 4% of cases. r²SCAN relaxed that start, and moved each light atom (C#2 and C#1) by ±0.02 Å along three axes. The other force constants began as the perfect supercell's in r²SCAN, with guessed springs for new bonds. Those that a local mode needs were then calculated, by further moves along it, until at least 95% of it lay along calculated moves. That analysis is by our own code. To compare methods, the screened hybrid HSE06 and the GGAs PBEsol and RPBE were each set to relax the defect in that cell, and to move it there along the highest of those modes, up to three (only the highest of a degenerate set), allowing for a small change in their shape. All keep that one lattice. Each method's own would change its values. There is no dispersion term, spin–orbit coupling, temperature or zero-point expansion of the lattice.", "lab_check": "For modes of heavier atoms, r²SCAN passed a check against 45 measured lines in semiconductors, with none in an oxide. It found no mode for one. Its harmonic values of the rest were 2.0% off on average and 9% at worst, and its changes between defects in one host were 8% off, with the right sign in 269 of the 270 that were over 3%. HSE06 was about 2% off, and PBEsol and RPBE 3 to 4% too low. Over both H and heavier atoms, 45 isotope shifts were 4.6% off. Most of the measured lines were read in abstracts, reviews and tables, and no mode in a gap of the host's bands was among them.", "known_error": "In 95 defects in oxides, nitrides and other crystals with wide gaps, a cell of about twice this size changed local modes by 0.5% on average and 2.6% at most, but for one that relaxed otherwise. A 2×2×2 k-mesh changed those of about 120 defects by 0.2% on average and 3% at most. Harder PAW files at 950 eV changed 115 defects' modes by 0.5% on average and 7% at most. Moving every atom changed three defects' by at most 0.2%. A mode near a band's edge can count as local in one cell and not in another, and one can be missed if it's weakly localised, above all in a gap, or if it lies mostly on a displaced neighbour. Under 1,000 cm⁻¹ HSE06's values, which come from its forces, are now and then rough. ", "definitions": "A local mode here lies outside the perfect crystal's phonon bands (over 1% above their top, or in a gap and 2.5% clear of them), and has at least 30% of its kinetic energy on the light atoms and their neighbours. The defect's other atoms may have modes of their own, which are given apart, and only where they were calculated and lie over 2% above the bands. The point group is that of the atoms within about 3 Å of the defect, to 0.05 Å. Modes that it makes degenerate are given as one, at their mean, since the cell's shape and its k-points can split them, and can lower the point group too. Wavenumbers are harmonic unless they're called anharmonic, and are for each element's commonest isotope. Whether a mode shows in infrared absorption or Raman scattering isn't calculated. A light atom's force constants and own wavenumbers are with every other atom held, along its three principal axes, and aren't lines of a spectrum. Its quartiles are those of the wavenumbers among which its kinetic energy along that axis is shared once all atoms move. Inside the host's bands these are rough, since they rest mostly on the perfect crystal's force constants, and are no sharp lines. A small v is a vacancy.", "structure_in_r²SCAN": {"shape": "One C lies on a 4-fold site of Si, with 4 N at 1.46 to 1.55 Å. One C lies 0.69 Å from a 4-fold site of Si, with 3 N at 1.37 to 1.41 Å. Those two atoms are 3.68 Å apart.", "point_group": "Cs", "atoms_Å": {"C#1": "0.000 0.000 0.000", "C#2": "-1.792 -3.214 0.007", "N#3": "-0.429 -3.349 0.003", "N#4": "-2.481 -3.199 1.234", "N#5": "-2.486 -3.203 -1.218", "N#6": "-1.332 -0.592 0.007", "N#7": "-0.096 1.520 -0.011", "N#8": "0.724 -0.481 -1.274", "N#9": "0.736 -0.465 1.283"}, "largest_force_left_eV/Å": 0.004}, "electrons_in_r²SCAN": {"net_spin_μB": 1, "moments_in_the_atoms'_spheres_μB": {"N#6": 0.6}, "least_gap_within_one_spin_at_the_k_point_eV": 1.61, "energies_of_other_net_spins_above_it_unrelaxed_eV": {"3 μB": 3.51}}, "top_of_the_host's_phonon_bands_in_r²SCAN": "1121 cm⁻¹, from the force constants of a perfect cell of 168 sites. Those lack the long-range field of the longest longitudinal optical waves, which may lie higher, or in a gap. Without that field a gap among the optical bands can also close, and a mode in it then isn't listed.", "local_modes": [{"r²SCAN_wavenumber_cm⁻¹": 1303, "degeneracy": 1, "lies": "16% above the host's phonon bands", "motion": "It mainly stretches N#3–C#2.", "shares_of_its_kinetic_energy": {"C#2": 0.62, "N#3": 0.26, "N#4": 0.02, "N#5": 0.02}, "moves_for_a_longest_of_1": {"C#2": "-1.00 0.01 0.01", "N#3": "0.59 -0.09 0.00", "N#4": "0.17 0.04 -0.02", "N#5": "0.17 0.04 0.01"}, "changes_of_bonds_with_those_moves": {"C#2–N#3": 1.59, "C#2–N#5": -0.58, "C#2–N#4": -0.6}, "direction_of_C#2's_move": "89° from the c axis", "isotopes_in_r²SCAN": [{"change": "¹³C in place of ¹²C at C#2 and C#1", "wavenumber_cm⁻¹": 1272, "shift_cm⁻¹": -31.1}, {"change": "¹⁵N in place of ¹⁴N at N#3", "wavenumber_cm⁻¹": 1292, "shift_cm⁻¹": -10.8}], "by_method_cm⁻¹": {"r²SCAN": 1303, "HSE06": 1336, "PBEsol": 1304, "RPBE": 1299}, "methods'_range_as_%_of_their_mean": 2.8}, {"r²SCAN_wavenumber_cm⁻¹": 1200, "degeneracy": 1, "lies": "7% above the host's phonon bands", "shares_of_its_kinetic_energy": {"C#2": 0.6, "N#5": 0.1, "N#4": 0.1, "N#3": 0.04}, "moves_for_a_longest_of_1": {"C#2": "0.02 0.00 1.00", "N#3": "0.00 0.00 -0.25", "N#4": "0.06 -0.04 -0.36", "N#5": "-0.08 0.04 -0.37"}, "changes_of_bonds_with_those_moves": {"C#2–N#5": 1.24, "C#2–N#4": -1.21}, "direction_of_C#2's_move": "1° from the c axis", "isotopes_in_r²SCAN": [{"change": "¹³C in place of ¹²C at C#2 and C#1", "wavenumber_cm⁻¹": 1173, "shift_cm⁻¹": -27.4}], "by_method_cm⁻¹": {"r²SCAN": 1200, "HSE06": 1230, "PBEsol": 1212, "RPBE": 1204}, "methods'_range_as_%_of_their_mean": 2.5}, {"r²SCAN_wavenumber_cm⁻¹": 804, "degeneracy": 1, "lies": "in the gap between the host's phonon bands, from 735 to 854 cm⁻¹", "shares_of_its_kinetic_energy": {"C#1": 0.19, "N#6": 0.14, "N#7": 0.14, "N#8": 0.13, "N#9": 0.09}, "moves_for_a_longest_of_1": {"C#1": "-0.16 -0.98 0.07", "N#3": "-0.04 -0.08 -0.02", "N#4": "0.12 0.04 0.07", "N#5": "0.12 0.03 -0.07", "N#6": "-0.43 0.69 0.00", "N#7": "-0.03 -0.79 0.02", "N#8": "0.56 0.04 -0.54", "N#9": "0.47 0.08 0.41"}, "changes_of_bonds_with_those_moves": {"C#1–N#6": -0.43, "C#1–N#7": 0.19, "C#1–N#8": 0.52, "C#1–N#9": 0.26}, "isotopes_in_r²SCAN": [{"change": "¹³C in place of ¹²C at C#2 and C#1", "wavenumber_cm⁻¹": 799, "shift_cm⁻¹": -5.5}], "by_method_cm⁻¹": {"r²SCAN": 804, "HSE06": 812, "PBEsol": 788, "RPBE": 792}, "methods'_range_as_%_of_their_mean": 3.0}, {"r²SCAN_wavenumber_cm⁻¹": 771, "degeneracy": 1, "lies": "in the gap between the host's phonon bands, from 735 to 854 cm⁻¹, but so near them that the longest longitudinal optical waves, which the cell lacks, may reach it", "motion": "It mainly stretches N#8–C#1.", "shares_of_its_kinetic_energy": {"N#8": 0.33, "C#1": 0.3, "N#7": 0.05, "N#6": 0.05}, "moves_for_a_longest_of_1": {"C#1": "-0.23 0.74 0.63", "N#3": "-0.04 0.04 0.00", "N#6": "0.31 -0.19 -0.02", "N#7": "-0.01 -0.35 0.11", "N#8": "0.29 -0.34 -0.86", "N#9": "-0.21 -0.01 -0.06"}, "changes_of_bonds_with_those_moves": {"C#1–N#6": -0.11, "C#1–N#7": -1.1, "C#1–N#8": 1.82, "C#1–N#9": -0.34}, "direction_of_C#1's_move": "51° from the c axis", "isotopes_in_r²SCAN": [{"change": "¹³C in place of ¹²C at C#2 and C#1", "wavenumber_cm⁻¹": 762, "shift_cm⁻¹": -8.7}, {"change": "¹⁵N in place of ¹⁴N at N#8", "wavenumber_cm⁻¹": 764, "shift_cm⁻¹": -7.6}]}, {"r²SCAN_wavenumber_cm⁻¹": 761, "degeneracy": 1, "lies": "in the gap between the host's phonon bands, from 735 to 854 cm⁻¹, but so near them that the longest longitudinal optical waves, which the cell lacks, may reach it", "motion": "It mainly stretches N#9–C#1.", "shares_of_its_kinetic_energy": {"N#9": 0.4, "C#1": 0.24, "N#7": 0.04, "N#6": 0.03, "N#8": 0.03}, "moves_for_a_longest_of_1": {"C#1": "-0.18 0.51 -0.65", "C#2": "-0.03 0.07 0.00", "N#3": "-0.06 0.03 -0.01", "N#5": "-0.03 -0.07 0.00", "N#6": "0.26 -0.11 0.02", "N#7": "-0.02 -0.31 -0.08", "N#8": "-0.18 0.01 0.17", "N#9": "0.35 -0.32 0.88"}, "changes_of_bonds_with_those_moves": {"C#1–N#6": -0.15, "C#1–N#7": -0.83, "C#1–N#8": -0.52, "C#1–N#9": 1.76}, "direction_of_C#1's_move": "40° from the c axis", "isotopes_in_r²SCAN": [{"change": "¹³C in place of ¹²C at C#2 and C#1", "wavenumber_cm⁻¹": 754, "shift_cm⁻¹": -6.4}, {"change": "¹⁵N in place of ¹⁴N at N#9", "no_value": "It then mixes with other modes, or no longer counts as local."}]}], "light_atoms_in_r²SCAN": [{"atom": "C#2", "neighbours_Å": {"N#3": 1.369, "N#5": 1.408, "N#4": 1.408}, "principal_axes": [{"axis": "-1.00 0.01 0.00", "force_constant_eV/Å²": 54.1, "own_wavenumber_cm⁻¹": 1107, "quartiles_cm⁻¹": [700, 1300, 1300]}, {"axis": "0.00 0.00 1.00", "force_constant_eV/Å²": 46.2, "own_wavenumber_cm⁻¹": 1023, "quartiles_cm⁻¹": [640, 1200, 1200]}, {"axis": "0.01 1.00 0.00", "force_constant_eV/Å²": 17.7, "own_wavenumber_cm⁻¹": 633, "quartiles_cm⁻¹": [440, 680, 710]}]}, {"atom": "C#1", "neighbours_Å": {"N#6": 1.457, "N#7": 1.523, "N#8": 1.542, "N#9": 1.55}, "principal_axes": [{"axis": "-0.96 -0.28 0.06", "force_constant_eV/Å²": 29.5, "own_wavenumber_cm⁻¹": 818, "quartiles_cm⁻¹": [710, 840, 960]}, {"axis": "-0.11 0.54 0.83", "force_constant_eV/Å²": 25.2, "own_wavenumber_cm⁻¹": 756, "quartiles_cm⁻¹": [700, 770, 800]}, {"axis": "-0.27 0.79 -0.55", "force_constant_eV/Å²": 24.6, "own_wavenumber_cm⁻¹": 747, "quartiles_cm⁻¹": [660, 760, 800]}]}], "bonds_by_method_Å": {"mean from C#2 to N#3, N#5 and N#4": {"r²SCAN": 1.395, "HSE06": 1.39, "PBEsol": 1.393, "RPBE": 1.397}, "C#1–N#6": {"r²SCAN": 1.457, "HSE06": 1.461, "PBEsol": 1.447, "RPBE": 1.457}}, "host_crystal": {"primitive_cell_Å": ["0.0000 0.0000 -2.9061", "3.8027 -6.5865 0.0000", "-7.6055 0.0000 0.0000"], "supercell_matrices": {"84 sites": [[2, 1, 0], [2, -1, -1], [-2, 0, -1]]}}, "run_times": ["r²SCAN relaxation, force constants and local modes, in VASP, in the small cell (84 atoms): 5,386 s on 16 vCPUs (AMD EPYC).", "HSE06 relaxation and displacements, in VASP, in the small cell (84 atoms): 1,602 s on 32 vCPUs (AMD EPYC).", "PBEsol relaxation and displacements, in VASP, in the small cell (84 atoms): 2,165 s on 16 vCPUs (AMD EPYC).", "RPBE relaxation and displacements, in VASP, in the small cell (84 atoms): 432 s on 16 vCPUs (Intel Xeon).", "r²SCAN single point at another spin, in VASP, in the small cell (84 atoms): 105 s on 16 vCPUs (AMD EPYC)."]}